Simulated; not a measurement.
{"series": "Local modes of B_Si–Ga_Si(0) across hosts", "what_changes": "the host", "about": "These values are gathered from the members' own records, and the series may have further members that aren't given here. A pair of members is compared in the methods that have both. The methods disagree on it if two put it in opposite orders, each by more than any stated margin, and it's otherwise too close to tell if one is within that margin. Signs are counted likewise. A percentage is null where the mean size is within the margin. Agreement between methods doesn't show that they're right.", "quantities": [{"quantity": "the harmonic wavenumber of the highest local vibrational mode of the defect's light atoms and their neighbours, in cm⁻¹", "methods_and_checks": ["Plane-wave PAW DFT in VASP, by finite displacements, in cells of 64 to 224 sites. Each method relaxes the defect itself, on one fixed lattice. A mode counts as local only outside the host's phonon bands, so a defect with none may still vibrate faster than one whose mode lies in a gap between them. Another method's value is for the mode that is highest in r²SCAN, though it may not be that method's own highest. It's r²SCAN's value times their ratio, which may be from a smaller cell or fewer k-points. A small v is a vacancy. For modes of heavier atoms, r²SCAN passed a check against 45 measured lines in semiconductors, with none in an oxide. It found no mode for one. Its harmonic values of the rest were 2.0% off on average and 9% at worst, and its changes between defects in one host were 8% off, with the right sign in 269 of the 270 that were over 3%. HSE06 was about 2% off, and PBEsol and RPBE 3 to 4% too low."], "members": [{"member": "4H-SiC", "note": "In r²SCAN it lies in the gap between the host's phonon bands, from 627 to 740 cm⁻¹. It's mostly a motion of the atoms about the light ones.", "r²SCAN": 698.0, "HSE06": 709.0, "PBEsol": 673.0, "RPBE": 677.0}, {"member": "silicon", "note": "In r²SCAN it lies 25% above the host's phonon bands. The light atom with the largest share is B (79%), which is nearest to Si at 2.04 Å and Si at 2.05 Å. Its form may be metastable in r²SCAN. Its spin is undecided. Its structure changed much as it was relaxed. A small gap between its levels may soften it.", "r²SCAN": 647.0, "RPBE": 651.0}], "agreement": {"margin": 10.0, "all methods": {"on_each_member's_sign": {"agree": 2, "disagree": 0}, "on_each_pair's_order": {"agree": 1, "disagree": 0}}, "RPBE against r²SCAN": {"on_each_member's_sign": {"agree": 2, "disagree": 0}, "on_each_pair's_order": {"agree": 1, "disagree": 0}, "mean_difference": -8.5, "mean_absolute_difference_as_percent_of_the_mean_size": 1.9, "mean_absolute_difference_in_changes_between_members_as_percent_of_their_mean_size": 49.0}}}]}